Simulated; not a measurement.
{"property": "local vibrational modes of a defect", "host": "4H-SiC", "formula": "SiC", "defect": "Mg on a site of Si paired with Mg on a site of Si", "symbol": "Mg_Si–Mg_Si", "charge": "-1", "space_group_of_the_host": "P6_3mc", "series": ["Local modes of Mg on a site of Si paired with another defect, in 4H-SiC", "Local modes of Mg_Si–Mg_Si in 4H-SiC, by charge", "Local modes of Mg_Si–Mg_Si(-1) across hosts"], "method": "Every value is calculated by DFT, and not measured, in the plane-wave PAW program VASP 6.6.1, and is in the meta-GGA r²SCAN unless it's under another method's name. The cell has 96 sites, on the lattice of r²SCAN in our DFT code, with one mean-value k-point, a cutoff of 500 eV and the PAW files C_GW_new, Mg and Si. Its charge has a uniform background, and its forces no correction for that. Each run began with a rough one in PBEsol, from neutral atoms, whose mismatch in charge can set off a BRMIX warning there. The form and spin that it starts from were the lowest at this charge in HSE06, in a search of many sites, shapes and spins in our DFT code, on an earlier build, in which this charge is stable for some Fermi levels. That leaves out states whose carrier spreads into the host's bands. Such a search misses a lower form in about 4% of cases. r²SCAN relaxed that start, and moved the light atom (Mg#1) by ±0.02 Å along three axes. The other force constants began as the perfect supercell's in r²SCAN, with guessed springs for new bonds. Those that a local mode needs were then calculated, by further moves along it, until at least 95% of it lay along calculated moves. That analysis is by our own code. To compare methods, the screened hybrid HSE06 and the GGAs PBEsol and RPBE were each set to relax the defect in that cell, and to move it there along the highest of those modes, up to three (only the highest of a degenerate set), allowing for a small change in their shape. All keep that one lattice. Each method's own would change its values. There is no dispersion term, spin–orbit coupling, temperature or zero-point expansion of the lattice.", "lab_check": "For modes of heavier atoms, r²SCAN passed a check against 45 measured lines in semiconductors, with none in an oxide. It found no mode for one. Its harmonic values of the rest were 2.0% off on average and 9% at worst, and its changes between defects in one host were 8% off, with the right sign in 269 of the 270 that were over 3%. HSE06 was about 2% off, and PBEsol and RPBE 3 to 4% too low. Over both H and heavier atoms, 45 isotope shifts were 4.6% off. Most of the measured lines were read in abstracts, reviews and tables, and no mode in a gap of the host's bands was among them.", "known_error": "In 95 defects in oxides, nitrides and other crystals with wide gaps, a cell of about twice this size changed local modes by 0.5% on average and 2.6% at most, but for one that relaxed otherwise. A 2×2×2 k-mesh changed those of about 120 defects by 0.2% on average and 3% at most. Harder PAW files at 950 eV changed 115 defects' modes by 0.5% on average and 7% at most. Moving every atom changed three defects' by at most 0.2%. A mode near a band's edge can count as local in one cell and not in another, and one can be missed if it's weakly localised, above all in a gap, or if it lies mostly on a displaced neighbour. Under 1,000 cm⁻¹ HSE06's values, which come from its forces, are now and then rough. ", "definitions": "A local mode here lies outside the perfect crystal's phonon bands (over 1% above their top, or in a gap and 2.5% clear of them), and has at least 30% of its kinetic energy on the light atoms and their neighbours. The defect's other atoms may have modes of their own, which are given apart, and only where they were calculated and lie over 2% above the bands. The point group is that of the atoms within about 3 Å of the defect, to 0.05 Å. Modes that it makes degenerate are given as one, at their mean, since the cell's shape and its k-points can split them, and can lower the point group too. Wavenumbers are harmonic unless they're called anharmonic, and are for each element's commonest isotope. Whether a mode shows in infrared absorption or Raman scattering isn't calculated. A light atom's force constants and own wavenumbers are with every other atom held, along its three principal axes, and aren't lines of a spectrum. Its quartiles are those of the wavenumbers among which its kinetic energy along that axis is shared once all atoms move. Inside the host's bands these are rough, since they rest mostly on the perfect crystal's force constants, and are no sharp lines. A small v is a vacancy.", "notes": ["In the search another spin lay within about 0.1 eV, so its spin is undecided.", "In r²SCAN an empty level lies only 0.23 eV above a filled one of the same spin, which can soften its modes too much."], "structure_in_r²SCAN": {"shape": "One Mg lies on a 4-fold site of Si, with 4 C at 2.06 to 2.12 Å. One Mg lies on a 4-fold site of Si, with 4 C at 2.06 to 2.13 Å. Those two atoms are 3.08 Å apart.", "point_group": "C1, but within 0.15 Å of Cs", "atoms_Å": {"Mg#1": "0.000 0.000 0.000", "C#2": "0.003 -1.951 -0.659", "C#3": "-1.745 1.008 -0.467", "C#4": "-0.017 0.032 2.091", "C#5": "1.743 1.016 -0.679", "Mg#6": "-1.516 0.891 -2.532", "Si#7": "3.094 0.003 0.049", "Si#8": "1.531 2.699 0.050", "Si#9": "1.570 0.924 -2.525", "Si#10": "-0.013 -1.747 2.560", "C#11": "-1.540 -1.127 -3.185"}, "largest_force_left_eV/Å": 0.006}, "electrons_in_r²SCAN": {"net_spin_μB": 3, "moments_in_the_atoms'_spheres_μB": {"Mg#1": 0.05, "C#2": 0.06, "C#3": 0.38, "C#4": 0.11, "C#5": 0.28, "C#11": 0.25}, "least_gap_within_one_spin_at_the_k_point_eV": 0.23, "energies_of_other_net_spins_above_it_unrelaxed_eV": {"1 μB": 0.02, "5 μB": 2.88}}, "top_of_the_host's_phonon_bands_in_r²SCAN": "956 cm⁻¹, from the force constants of a perfect cell of 160 sites. Those lack the long-range field of the longest longitudinal optical waves, which may lie higher, or in a gap. Without that field a gap among the optical bands can also close, and a mode in it then isn't listed.", "local_modes": [{"r²SCAN_wavenumber_cm⁻¹": 708, "degeneracy": 1, "lies": "in the gap between the host's phonon bands, from 627 to 740 cm⁻¹", "motion": "It's mostly a motion of other atoms, with under a tenth of its kinetic energy on Mg#1.", "shares_of_its_kinetic_energy": {"C#2": 0.59, "Mg#1": 0.05}, "moves_for_a_longest_of_1": {"Mg#1": "-0.02 0.20 0.07", "C#2": "-0.04 -0.94 -0.34", "C#4": "-0.01 -0.05 0.09", "C#5": "0.09 0.02 -0.03", "C#11": "0.07 -0.02 0.06"}, "changes_of_bonds_with_those_moves": {"Mg#1–C#2": 1.21}, "isotopes_in_r²SCAN": [{"change": "²⁶Mg in place of ²⁴Mg at Mg#1", "wavenumber_cm⁻¹": 706, "shift_cm⁻¹": -1.3}, {"change": "¹³C in place of ¹²C at C#2", "wavenumber_cm⁻¹": 690, "shift_cm⁻¹": -17.5}], "by_method_cm⁻¹": {"r²SCAN": 708, "HSE06": 723, "PBEsol": 671, "RPBE": 678, "r²SCAN with harder PAW files at 950 eV": 711}, "methods'_range_as_%_of_their_mean": 7.6}, {"r²SCAN_wavenumber_cm⁻¹": 695, "degeneracy": 1, "lies": "in the gap between the host's phonon bands, from 627 to 740 cm⁻¹", "motion": "It's mostly a motion of other atoms, with under a tenth of its kinetic energy on Mg#1.", "shares_of_its_kinetic_energy": {"C#4": 0.6, "Si#10": 0.06, "Mg#1": 0.05}, "moves_for_a_longest_of_1": {"Mg#1": "0.01 -0.04 -0.19", "C#2": "-0.01 0.09 0.04", "C#3": "-0.01 0.01 -0.06", "C#4": "0.01 -0.06 1.00", "Si#10": "0.00 0.17 -0.13"}, "changes_of_bonds_with_those_moves": {"Mg#1–C#2": -0.2, "Mg#1–C#4": 1.19}, "isotopes_in_r²SCAN": [{"change": "²⁶Mg in place of ²⁴Mg at Mg#1", "wavenumber_cm⁻¹": 694, "shift_cm⁻¹": -1.3}, {"change": "¹³C in place of ¹²C at C#4", "wavenumber_cm⁻¹": 679, "shift_cm⁻¹": -16.6}], "by_method_cm⁻¹": {"r²SCAN": 695, "HSE06": 702, "PBEsol": 663, "RPBE": 671, "r²SCAN with harder PAW files at 950 eV": 696}, "methods'_range_as_%_of_their_mean": 5.8}, {"r²SCAN_wavenumber_cm⁻¹": 651, "degeneracy": 1, "lies": "in the gap between the host's phonon bands, from 627 to 740 cm⁻¹", "motion": "It's mostly a motion of other atoms, with under a tenth of its kinetic energy on Mg#1.", "shares_of_its_kinetic_energy": {"C#5": 0.61, "Si#9": 0.07, "Si#8": 0.07, "Si#7": 0.06, "Mg#1": 0.04}, "moves_for_a_longest_of_1": {"Mg#1": "-0.14 -0.08 0.06", "C#5": "0.80 0.49 -0.34", "Si#7": "-0.20 0.05 -0.03", "Si#8": "-0.06 -0.22 -0.03", "Si#9": "-0.05 -0.04 0.22", "C#11": "-0.01 0.09 0.00"}, "changes_of_bonds_with_those_moves": {"Mg#1–C#5": 1.17}, "isotopes_in_r²SCAN": [{"change": "²⁶Mg in place of ²⁴Mg at Mg#1", "wavenumber_cm⁻¹": 650, "shift_cm⁻¹": -0.8}, {"change": "¹³C in place of ¹²C at C#5", "no_value": "It then mixes with other modes, or no longer counts as local."}], "by_method_cm⁻¹": {"r²SCAN": 651, "HSE06": 639, "PBEsol": 666, "RPBE": 669, "r²SCAN with harder PAW files at 950 eV": 660}, "methods'_range_as_%_of_their_mean": 4.6}], "light_atoms_in_r²SCAN": [{"atom": "Mg#1", "neighbours_Å": {"C#2": 2.06, "C#3": 2.069, "C#4": 2.091, "C#5": 2.129}, "principal_axes": [{"axis": "-0.45 0.83 0.33", "force_constant_eV/Å²": 13.9, "own_wavenumber_cm⁻¹": 397, "quartiles_cm⁻¹": [240, 320, 440]}, {"axis": "-0.63 -0.04 -0.77", "force_constant_eV/Å²": 11.5, "own_wavenumber_cm⁻¹": 361, "quartiles_cm⁻¹": [230, 290, 390]}, {"axis": "0.63 0.56 -0.54", "force_constant_eV/Å²": 10.5, "own_wavenumber_cm⁻¹": 345, "quartiles_cm⁻¹": [240, 300, 360]}]}], "bonds_by_method_Å": {"mean from Mg#1 to C#2, C#3, C#4 and C#5": {"r²SCAN": 2.087, "HSE06": 2.091, "PBEsol": 2.086, "RPBE": 2.085, "r²SCAN with harder PAW files at 950 eV": 2.086}}, "host_crystal": {"primitive_cell_Å": ["3.0779 0.0000 0.0000", "-1.5390 2.6655 0.0000", "0.0000 0.0000 10.0772"], "supercell_matrices": {"96 sites": [[4, 2, 0], [-2, 2, 0], [1, 2, 1]]}}, "run_times": ["r²SCAN relaxation, force constants and local modes, in VASP, in the small cell (96 atoms): 6,198 s on 16 vCPUs (AMD EPYC).", "HSE06 relaxation and displacements, in VASP, in the small cell (96 atoms): 2,390 s on 32 vCPUs (Intel Xeon).", "PBEsol relaxation and displacements, in VASP, in the small cell (96 atoms): 907 s on 16 vCPUs (AMD EPYC).", "RPBE relaxation and displacements, in VASP, in the small cell (96 atoms): 724 s on 16 vCPUs (Intel Xeon).", "r²SCAN relaxation and displacements, in VASP, in the small cell, with harder PAW files at 950 eV (96 atoms): 19,540 s on 16 vCPUs (Intel Xeon).", "r²SCAN single point at another spin, in VASP, in the small cell, 2 runs (96 atoms): 164 to 205 s each on 16 vCPUs (AMD EPYC)."]}